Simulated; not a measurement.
{"formula": "BaInTaO5", "space_group": "C2/c", "property": "elastic stiffness", "method": {"name": "r²SCAN, from the stresses under strains of about 1% with the atoms relaxed, at 0 K", "program": "dft", "known_error": "In our tests of r²SCAN on semiconductors and insulators without moments, the bulk modulus was typically 6% from the measured one (167 crystals), and the shear modulus 4%, mostly too high (57)."}, "notes": ["The constants are the independent ones, in Voigt's notation, with x along a and y in the plane of a and b.", "The values leave out spin–orbit coupling.", "The remaining notes are on the crystal's structure and ground state.", "In a wide-gap oxide of Ti, V, Nb, Ta, Mo or W, the gap in r²SCAN is typically 0 to 15% below the measured edge of absorption, by our tests."], "structure": {"cell": {"a": 7.218, "b": 9.798, "c": 7.71, "beta": 113.15}, "sites": [["Ba", "4e", 0, 0.3272, 0.25], ["In", "4e", 0, 0.691, 0.25], ["Ta", "4a", 0, 0, 0], ["O", "4e", 0, 0.0471, 0.25], ["O", "8f", 0.0939, 0.1907, 0.5827], ["O", "8f", 0.2143, 0.4416, 0.9186]], "relaxed_in": "r²SCAN", "starting_structure": "a guess, made by putting other elements into a known structure and scaling its cell"}, "values": {"bulk_modulus_GPa": null, "shear_modulus_GPa": null, "young_modulus_GPa": null, "poisson_ratio": null, "elastically_stable": false, "elastic_constants_GPa": {"C11": 135, "C12": 70.5, "C13": 74.6, "C22": 195, "C23": 87.1, "C33": 223, "C44": 10.3, "C55": 68.5, "C66": 32.2, "C15": 57.1, "C25": 10.6, "C35": -14.2, "C46": 28.4}, "density_g_per_cm3": 6.8}, "ground_state": {"method": "r²SCAN", "program": "dft", "energy_above_hull_meV_per_atom": 96, "magnetic_order": "none"}, "notes_on_the_results": {"notes": ["The crystal is mechanically unstable, and has no moduli: a strain in the proportions ε₄ = 1, ε₆ = −0.7 lowers its energy."]}, "run_times": {"this_property": ["r²SCAN relaxation in a fixed cell for the elastic constants, 9 runs (16 atoms, 84 k-points): from 11 s (3 steps) to 22 s (5 steps) on 16 vCPUs (AMD EPYC), summing to 2.5 min."]}}